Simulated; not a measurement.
{"property": "segregation of a dopant, solute or vacancy to a planar fault", "host": "Ge", "host_structure": "diamond-cubic", "fault": "intrinsic stacking fault on (1 1 1)", "guest": "interstitial Li, at a charge of +1", "series": ["Interstitials at the intrinsic stacking fault on (1 1 1) in diamond-cubic Ge"], "definition": "A segregation energy is that of the cell with the guest at a site, less that with it at the reference, 11.1 Å from the fault's middle. A negative one means that the fault binds the guest. The cell has a uniform background of opposite charge, and no free carriers. The record is for this charge alone, which needn't be the stable one.", "method": "r²SCAN in VASP 6.6.1, with plane waves and PAW, in a fixed periodic cell of 192 sites, in which the faults lie 26 Å apart and the guest 13.9 Å from its images. The learned potential PET-MAD, which knows no charge, relaxed 16 starts, in the empty spheres and bonds near the fault and far from it. r²SCAN relaxed every atom from 13 starts, among them the potential's lowest forms, shaken and without symmetry. It took the PAW files Ge and Li_sv, and our own optimiser moved the atoms. Any Bader charges are critic2's, on VASP's grid, and any moments are within the PAW spheres. The plane waves had a cutoff of 520 eV, with Gaussian smearing of 0.01 eV, and energies are taken to zero width. The k-mesh was 2×2×1, shifted off Γ. Each final structure was run with and without spin, unless it had closed shells and a gap of over 0.4 eV, and the lower state kept. HSE06 and PBEsol repeated the main sites as single points on r²SCAN's structures, at 520 and 520 eV. The structures were scaled by 1.004 for PBEsol, which brings the pure host to that functional's own volume. HSE06 began from r²SCAN's spin, at the one k-point (¼, ¼, ¼) and with a coarser grid for the orbitals, and its energies add r²SCAN's change from those to its own mesh and grid. There is no spin–orbit coupling, and no vibration or temperature. Neighbours are listed out to 3.00 Å, or to 1.22 times the nearest one's distance if that is more. The clean fault's and the perfect crystal's values are from smaller cells, with their own meshes and cutoffs. VASP's warning BRMIX is harmless where it comes from starting a charged cell with neutral atoms' densities.", "known_errors": "No segregation energy has been checked against a measurement. Wider or longer cells moved ten guests' energies by 0.003 eV (3%) on average, and at most by 0.019. A search with about three times the starts, and harder shakes, changed one of 32 cases drawn at random by over 0.01 eV: an interstitial H, by 0.08. None of those guests had a lone pair. Any checks and tests that are quoted were made in another program, our DFT code, on like cells. On 33 cases in semiconductors, the two programs' segregation energies differed on average by 0.005 eV (2%) in r²SCAN and 0.004 (2%) in HSE06, and at most by 0.04 of 1.5 eV.", "segregation_energy_on_the_lowest_site_found_in_the_fault's_own_layers_eV": {"r2SCAN": -0.11, "HSE06": -0.1, "PBEsol": -0.119}, "agreement": "The methods agree on the sign. They span 0.019, or 17% of their mean size.", "sites": [{"height_ang": -0.01, "segregation_energy_eV": {"r2SCAN": 0.437}, "r2SCAN": {"neighbours_ang": "6 Ge at 2.458", "bader_charge_e": 0.8, "gap_on_a_mesh_that_misses_the_band_edges_eV": 0.84}}, {"height_ang": -1.64, "segregation_energy_eV": {"r2SCAN": -0.11, "HSE06": -0.1, "PBEsol": -0.119}, "r2SCAN": {"neighbours_ang": "1 Ge at 2.673, 2 Ge at 2.680, 2 Ge at 2.692, 1 Ge at 2.704, 1 Ge at 3.100, 2 Ge at 3.113, 1 Ge at 3.122, 1 Ge at 3.127, 1 Ge at 3.134", "bader_charge_e": 0.9, "gap_on_a_mesh_that_misses_the_band_edges_eV": 0.86}}, {"height_ang": -1.65, "segregation_energy_eV": {"r2SCAN": 0.416}, "r2SCAN": {"neighbours_ang": "2 Ge at 2.306, 6 Ge at 2.651", "bader_charge_e": 0.8, "gap_on_a_mesh_that_misses_the_band_edges_eV": 0.86}}, {"height_ang": -4.54, "segregation_energy_eV": {"r2SCAN": -0.022}, "r2SCAN": {"neighbours_ang": "1 Ge at 2.538, 3 Ge at 2.545, 3 Ge at 2.861, 3 Ge at 2.872", "bader_charge_e": 0.9, "gap_on_a_mesh_that_misses_the_band_edges_eV": 0.85}}, {"height_ang": -5.33, "segregation_energy_eV": {"r2SCAN": -0.013}, "r2SCAN": {"neighbours_ang": "1 Ge at 2.537, 2 Ge at 2.546, 1 Ge at 2.551, 2 Ge at 2.854, 1 Ge at 2.859, 1 Ge at 2.870, 2 Ge at 2.877", "bader_charge_e": 0.9, "gap_on_a_mesh_that_misses_the_band_edges_eV": 0.85}}, {"height_ang": -11.1, "role": "the reference", "stands_at_eV": 0.0, "r2SCAN": {"neighbours_ang": "2 Ge at 2.542, 2 Ge at 2.548, 1 Ge at 2.857, 2 Ge at 2.862, 2 Ge at 2.870, 1 Ge at 2.875", "bader_charge_e": 0.9, "gap_on_a_mesh_that_misses_the_band_edges_eV": 0.82}}, {"height_ang": -13.12, "segregation_energy_eV": {"r2SCAN": 0.481}, "r2SCAN": {"neighbours_ang": "5 Ge at 2.458, 1 Ge at 2.462", "bader_charge_e": 0.8, "gap_on_a_mesh_that_misses_the_band_edges_eV": 0.81}}], "clean_fault_r2SCAN": {"energy_mJ_per_m2": 77.3, "expansion_along_the_normal_ang": 0.038, "volume_for_each_site_ang3": 22.94}, "perfect_crystal_r2SCAN": {"space_group": "Fd-3m (227)", "unstrained_cell_to_which_the_indices_refer": {"a_ang": 5.68, "b_ang": 5.68, "c_ang": 5.68, "alpha": 90.0, "beta": 90.0, "gamma": 90.0}, "bulk_modulus_at_fixed_shape_and_sites_GPa": 73, "unstrained_gap_on_its_own_denser_mesh_eV": 0.37}, "structures_r2SCAN": {"about": "The atoms are those nearest the guest, in Å from it, with z along the fault's normal.", "cell_ang": [[12.049, -6.957, 0.0], [0.0, 13.913, 0.0], [0.0, 0.0, 26.272]], "at_a_height_of_-1.64_ang": ["Li 0.000 0.000 0.000", "Ge 2.040 1.191 1.250", "Ge -0.017 -2.370 1.250", "Ge 2.038 1.191 -1.273", "Ge -0.017 -2.369 -1.273", "Ge -2.070 1.189 1.248", "Ge -2.069 1.188 -1.272", "Ge 2.001 -1.162 2.063", "Ge 1.999 -1.162 -2.082", "Ge -0.017 2.333 2.063", "Ge -2.036 -1.162 2.062", "Ge -0.018 2.333 -2.082", "Ge -2.035 -1.162 -2.082"], "at_the_reference": ["Li 0.000 0.000 0.000", "Ge 0.005 0.002 -2.540", "Ge -2.072 -1.198 0.858", "Ge 0.005 2.398 0.857", "Ge 2.080 -1.196 0.857", "Ge -2.021 -1.168 -1.646", "Ge 0.006 2.341 -1.646", "Ge 2.032 -1.167 -1.645", "Ge -2.019 1.171 1.669", "Ge 0.005 -2.336 1.668", "Ge 2.030 1.171 1.667"]}, "run_times": ["r²SCAN relaxation of the perfect crystal, in VASP (2 atoms): 169 s on 16 vCPUs (AMD EPYC).", "r²SCAN relaxation of a fault, with single points of it and of the perfect crystal, in VASP (16 atoms): 243 s on 32 vCPUs (AMD EPYC).", "a search of a guest's sites and forms on the learned potential PET-MAD (192 atoms): 118 s on 16 vCPUs (AMD EPYC).", "r²SCAN runs of the wide cell without a guest, in VASP, 2 runs (192 atoms): 1,124 to 1,916 s each on 32 vCPUs (AMD EPYC, Intel Xeon).", "r²SCAN relaxation and single point of a guest at one site, in VASP, 13 runs (193 atoms): 2,715 to 11,249 s each on 32 vCPUs (AMD EPYC, Intel Xeon).", "HSE06 single points on r²SCAN's structures, in VASP, 2 runs (193 atoms): 3,222 to 3,961 s each on 32 vCPUs (AMD EPYC).", "PBEsol search for the perfect crystal's volume, in VASP (2 atoms): 15 s on 16 vCPUs (AMD EPYC).", "PBEsol single points on r²SCAN's structures, in VASP, 2 runs (193 atoms): 358 to 494 s each on 32 vCPUs (AMD EPYC, Intel Xeon)."]}